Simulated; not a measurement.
{"material": "amorphous Si₁₁Ge₁₀Te₇₉", "family": "chalcogenide glasses", "design": {"Ge": 10, "As": 0, "Sb": 0, "Si": 11, "Ga": 0, "chalcogens": {"Te": 100}}, "nominal_atomic_percent": {"Si": 11, "Ge": 10, "Te": 79.0}, "method": "One small cell of this glass, which a learned potential quenched from the melt. r²SCAN-D3 in the DFT code relaxed the atoms without spin, in a cell whose volume the potential had set, and HSE06 was run on the result. A gap lies between a cell's highest filled and lowest empty levels at Γ. The gap without tail states leaves about four orbitals per hundred atoms out of each band. The formation energy is from the elements' crystals, with no correction. The quench is many orders of magnitude faster than any real melt's, and the glass has no hydrogen or pores, so a deposited film may be denser or lighter. This composition may crystallise or unmix when it is really melted. In tests r²SCAN-D3 lowered the potential's resting cells by 20 to 75 meV/atom, so the potential's structures are approximate.", "check_against_measurements": "None of these values has been checked against measurements.", "atoms_in_the_cell": {"Ge": 8, "Si": 9, "Te": 64}, "shows_crystalline_order": false, "formation_energy_ev_per_atom": 0.07, "r2scan_gap_ev": 0.154, "r2scan_gap_without_tail_states_ev": 0.987, "hse06_gap_ev": 0.22, "hse06_gap_without_tail_states_ev": 1.314, "relaxation": {"converged": true, "steps": 13, "energy_change_ev": -2.024, "largest_force_left_ev_per_angstrom": 0.051}, "structure_from_the_learned_potential": {"cubic_cell_side_angstrom": 14.323, "positions_angstrom": {"Ge": [[13.568, 4.52, 8.706], [4.426, 6.6, 3.902], [0.749, 3.187, 7.237], [9.531, 3.364, 5.252], [11.237, 6.11, 7.074], [14.002, 12.877, 13.656], [1.259, 1.862, 0.173], [1.332, 0.541, 10.227]], "Si": [[11.378, 1.936, 0.388], [8.181, 8.936, 3.525], [12.546, 9.608, 13.034], [10.211, 12.946, 6.417], [3.994, 14.236, 12.553], [13.78, 13.864, 7.471], [5.825, 8.466, 10.836], [7.581, 5.261, 3.065], [5.179, 10.424, 3.482]], "Te": [[4.79, 12.017, 9.287], [7.338, 1.262, 7.109], [12.481, 11.847, 6.697], [9.699, 0.245, 8.279], [0.888, 9.873, 6.434], [10.672, 3.82, 11.458], [5.502, 6.982, 8.811], [4.312, 12.225, 5.02], [2.93, 2.614, 8.633], [11.124, 10.537, 0.619], [0.349, 8.428, 13.829], [13.543, 7.006, 7.866], [7.026, 10.623, 10.252], [6.061, 8.503, 5.012], [11.371, 5.285, 4.592], [5.37, 5.351, 1.823], [10.684, 9.212, 9.597], [2.216, 7.791, 3.282], [11.43, 7.691, 11.771], [8.55, 11.049, 6.646], [3.575, 9.613, 1.71], [10.015, 13.944, 4.107], [13.295, 1.272, 13.109], [7.429, 7.457, 12.51], [4.439, 0.626, 2.034], [6.08, 5.046, 12.486], [1.848, 8.757, 10.043], [8.944, 10.755, 12.937], [3.675, 8.848, 12.1], [8.459, 2.17, 11.077], [2.514, 5.061, 9.969], [1.992, 12.736, 12.105], [12.509, 2.336, 2.606], [0.981, 4.185, 1.374], [10.266, 4.163, 14.22], [4.082, 4.921, 5.853], [12.918, 13.86, 2.798], [11.086, 3.741, 8.243], [7.213, 14.236, 4.726], [7.631, 5.304, 5.604], [1.681, 14.304, 1.98], [12.854, 8.006, 3.412], [9.205, 7.328, 8.221], [1.77, 13.164, 8.16], [1.384, 4.886, 5.349], [12.88, 6.822, 0.904], [1.576, 11.686, 4.469], [12.953, 0.528, 9.608], [3.323, 2.325, 12.919], [8.595, 3.007, 2.686], [13.929, 1.348, 5.763], [6.849, 4.25, 9.941], [3.37, 8.8, 7.696], [8.902, 7.113, 1.936], [10.169, 9.541, 4.96], [5.404, 13.265, 0.096], [2.608, 5.581, 14.052], [7.345, 10.995, 2.301], [12.949, 11.544, 11.507], [9.468, 13.443, 12.313], [0.062, 4.527, 11.174], [9.594, 0.12, 0.561], [5.514, 0.08, 10.499], [13.387, 10.712, 2.576]]}}, "structure_relaxed_by_dft": {"cubic_cell_side_angstrom": 14.323, "positions_angstrom": {"Ge": [[13.521, 4.432, 8.658], [4.429, 6.5, 3.798], [0.7, 3.274, 7.055], [9.604, 3.268, 5.066], [11.036, 5.982, 7.146], [0.007, 12.639, 13.855], [1.573, 1.9, 0.266], [1.427, 0.677, 10.139]], "Si": [[11.846, 2.062, 0.281], [8.233, 8.935, 3.406], [12.331, 9.544, 13.184], [9.979, 13.037, 6.395], [3.978, 14.182, 12.485], [13.727, 14.017, 7.492], [5.715, 8.395, 10.771], [7.634, 5.183, 2.933], [5.218, 10.447, 3.479]], "Te": [[4.656, 11.838, 9.214], [7.376, 1.501, 7.318], [12.237, 12.024, 6.891], [9.405, 14.322, 8.485], [0.699, 9.947, 6.538], [10.708, 3.827, 11.277], [5.288, 6.926, 8.78], [4.329, 12.116, 5.154], [2.839, 2.65, 8.404], [10.982, 10.601, 0.752], [0.015, 8.221, 14.075], [13.246, 6.976, 8.081], [6.916, 10.542, 10.15], [6.101, 8.396, 4.842], [11.49, 5.288, 4.668], [5.383, 5.235, 1.77], [10.396, 9.231, 9.553], [2.362, 7.943, 3.319], [11.196, 7.77, 11.807], [8.483, 11.011, 6.67], [3.767, 9.577, 1.621], [9.708, 14.038, 4.075], [13.741, 1.032, 13.164], [7.245, 7.43, 12.529], [4.87, 0.561, 1.899], [5.803, 5.098, 12.623], [1.716, 8.439, 9.991], [9.062, 11.2, 13.067], [3.572, 8.978, 11.977], [8.387, 2.289, 11.363], [2.432, 5.153, 9.764], [2.044, 12.599, 12.082], [12.688, 2.258, 2.626], [1.208, 4.276, 1.324], [11.228, 4.42, 14.007], [4.038, 4.739, 5.638], [12.41, 13.841, 3.102], [11.12, 3.507, 8.117], [6.649, 0.106, 5.138], [7.52, 5.173, 5.462], [2.18, 0.045, 2.04], [13.118, 8.391, 3.98], [9.009, 7.281, 8.273], [1.729, 13.269, 8.067], [1.22, 5.026, 5.19], [12.914, 6.823, 1.612], [1.554, 11.605, 4.546], [13.023, 0.788, 9.604], [3.447, 2.308, 12.809], [8.591, 2.909, 2.555], [14.06, 1.35, 5.609], [6.551, 3.962, 10.194], [3.202, 8.678, 7.64], [8.996, 7.09, 1.895], [10.093, 9.501, 4.992], [5.664, 13.268, 14.156], [2.495, 5.673, 13.738], [7.383, 11.067, 2.356], [13.217, 11.322, 11.688], [10.259, 13.475, 12.196], [0.123, 4.344, 11.088], [9.708, 0.68, 0.145], [5.145, 0.032, 10.224], [13.561, 10.744, 2.713]]}}, "run_times": ["a learned potential's quench at 0.5 K/ps in LAMMPS, 4 melts to a run, 4 runs (400 atoms): 3,749 to 4,236 s each on 4 vCPUs (Intel Xeon).", "a learned potential's quench of 6 small cells in LAMMPS (81 atoms): 145 s on 4 vCPUs (Intel Xeon).", "r²SCAN-D3 relaxation, 6 runs (81 atoms): 271 to 903 s each on 16 vCPUs (AMD EPYC, Intel Xeon).", "r²SCAN-D3 single point, 6 runs (81 atoms): 9 to 35 s each on 16 vCPUs (AMD EPYC, Intel Xeon).", "HSE06 single point, 6 runs (81 atoms): 27 to 106 s each on 16 vCPUs (AMD EPYC, Intel Xeon)."]}